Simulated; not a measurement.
{"solid": "B13N2", "about": "A crystal that was tested as a rival to conductors in their atomic layer deposition. It may be unstable, or no solid at these temperatures. It was relaxed from a database's structure, with no shaking. No other forms were searched, so this needn't be the lowest or the usual one.", "method": "Plane-wave PAW DFT, with no Hubbard U or spin–orbit coupling. rev-vdW-DF2 made the structures, and the other functionals are single points on those. Each energy had a search for lower electronic states, and is extrapolated to no smearing. optB88-vdW is close kin to rev-vdW-DF2, so their agreement shows little, and RPBE has no dispersion, which leaves layered and molecular crystals strained or unbound. Every functional's thermal terms come from rev-vdW-DF2's harmonic phonons (by phonopy), at a fixed volume, with no electronic, magnetic or configurational entropy. Melting, sublimation and other changes of phase are ignored.", "lab_check": "This sort of solid hasn't been checked against measurements here.", "formation_in_eV_an_atom": {"from": "α-boron and N₂ as an ideal gas at 1 bar", "static_energy": {"rev-vdW-DF2": -0.231, "r²SCAN+rVV10": -0.24, "optB88-vdW": -0.241, "RPBE": -0.155}, "agreement_on_that": "The methods agree on the sign, and range over 0.09 eV an atom, or 40% of their mean.", "enthalpy_at_298_K": {"rev-vdW-DF2": -0.225, "r²SCAN+rVV10": -0.235, "optB88-vdW": -0.235, "RPBE": -0.15}, "free_energy_at_200_°C": {"rev-vdW-DF2": -0.177, "r²SCAN+rVV10": -0.187, "optB88-vdW": -0.187, "RPBE": -0.102}, "free_energy_at_300_°C": {"rev-vdW-DF2": -0.167, "r²SCAN+rVV10": -0.177, "optB88-vdW": -0.177, "RPBE": -0.091}, "free_energy_at_400_°C": {"rev-vdW-DF2": -0.157, "r²SCAN+rVV10": -0.167, "optB88-vdW": -0.167, "RPBE": -0.081}}, "in_rev-vdW-DF2": {"space_group": "R-3m (166)", "volume_in_Å³_an_atom": 7.17, "shortest_distances_in_Å": {"B–B": 1.715, "B–N": 1.428, "N–N": 2.857}, "structure": {"cell": {"a_Å": 5.205, "b_Å": 5.205, "c_Å": 5.205, "alpha": 63.539, "beta": 63.539, "gamma": 63.539}, "fractional_positions": "B 0.6798 0.1967 0.1967; B 0.1967 0.1967 0.6798; B 0.1967 0.6798 0.1967; B 0.8033 0.3202 0.8033; B 0.3202 0.8033 0.8033; B 0.8033 0.8033 0.3202; B 0.6686 0.9956 0.9956; B 0.9956 0.9956 0.6686; B 0.9956 0.6686 0.9956; B 0.0044 0.3314 0.0044; B 0.3314 0.0044 0.0044; B 0.0044 0.0044 0.3314; B 0.5000 0.5000 0.5000; N 0.6152 0.6152 0.6152; N 0.3848 0.3848 0.3848"}, "phonons": {"atoms_in_the_supercell": 90, "highest_in_cm⁻¹_with_no_LO–TO_splitting": 1495, "zero_point_energy_in_eV_an_atom": 0.13, "entropy_at_298_K_in_J/K_a_mole_of_formula_units": 117.3}}, "moments_in_μB": {"rev-vdW-DF2": {"largest_on_an_atom": 0.35, "net_a_formula_unit": 0.88}, "r²SCAN+rVV10": {"largest_on_an_atom": 0.43, "net_a_formula_unit": 1.0}, "optB88-vdW": {"largest_on_an_atom": 0.4, "net_a_formula_unit": 0.97}, "RPBE": {"largest_on_an_atom": 0.41, "net_a_formula_unit": 0.99}}, "doubts": ["Only collinear magnetic orders that fit this cell were searched.", "Some of these results are doubtful; see the notes after them."], "notes_on_the_results": {"doubts": ["4.4% of its modes are imaginary, down to 560i cm⁻¹, so either this structure would distort or the supercell or its k-mesh is too small. They count as 50 cm⁻¹, which makes its entropy doubtful.", "The phonons' undisplaced supercell has forces of up to 0.11 eV/Å, so its k-mesh is too coarse or its electronic state is another, and its thermal terms are doubtful."]}, "run_times": ["rev-vdW-DF2 relaxation of a crystal (15 atoms): 6 s on 16 vCPUs (AMD EPYC).", "rev-vdW-DF2 single point, with a search for lower electronic states (15 atoms): 18 s on 16 vCPUs (AMD EPYC).", "r²SCAN+rVV10 single point, with a search for lower electronic states (15 atoms): 18 s on 16 vCPUs (AMD EPYC).", "optB88-vdW single point, with a search for lower electronic states (15 atoms): 11 s on 16 vCPUs (AMD EPYC).", "RPBE single point, with a search for lower electronic states (15 atoms): 11 s on 16 vCPUs (AMD EPYC).", "rev-vdW-DF2 forces for phonopy's finite displacements, in the DFT code (90 atoms): 362 s on 16 vCPUs (AMD EPYC)."]}